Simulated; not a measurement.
{"film": "amorphous InGaZnO₄", "defect": "two H in an oxygen vacancy", "series": "Pairs of H in oxygen vacancies in amorphous InGaZnO₄, from site to site", "method": "Plane-wave PAW DFT in our DFT code, at the one k-point (¼, ¼, ¼) and at the film's own fixed lattice. r²SCAN found the structures, with the middle of a smooth cutoff at 330 eV in the searches and then at 540 eV. HSE06, DD-PBE0 and HISS are single points at those structures, at 510 eV. DD-PBE0 has 1/ε∞ = 0.276 of exact exchange, by the film's calculated ε∞, and HISS is a double range-separated hybrid. An even number of electrons was relaxed without spin, and then tested for a lower magnetic state in r²SCAN, but in the hybrids only at saddles with a narrow gap. \"HSE06, relaxed\" is no single point, but has each structure converged again in HSE06. At each charge DFT relaxed starting structures about the site, and for a full shell that stayed there a learned potential proposed more. The lowest form at the site was taken, which needn't be the lowest in the cell. Where hops were searched, it then settled, step by step, into any lower minimum that it reaches with its electrons kept, either over less than 0.2 eV or, if that minimum is no hop away, by a way no higher than its lowest hop. Values are for the settled form unless they say otherwise. At charge 0 only forms with both H on metals were searched, and others may lie lower. At +2, which was searched less widely, the pair is H₂, or one H on metal with a hydroxyl near it. A hop moves an O or H by over 1.5 Å to another site, or changes what an H is bonded to. It keeps any trapped electrons at every minimum and saddle on its way, and in r²SCAN has a barrier back of at least 0.15 eV. Its barrier is r²SCAN's highest saddle over the start, with no zero-point energy or correction for images. Where it has several, those within 0.1 eV of that one were tested too, and some lower ones, as where its prefactor is large. Its rate adds the waiting time over any of them that lengthens the wait by a quarter or more in some method. An untested one may still be the slowest. A rate is along that one way, and counts no time in any minimum but the start. A hop's end may fall further. A single hop may be undone, so these aren't the activation energies of diffusion. Climbing-image nudged elastic bands (NEBs) ran towards the likeliest neighbouring minima. A saddle was sought at each hump, and any that converged was relaxed down both sides, until saddles, or NEBs with no hump, joined the two ends, or a few rounds had run. The lowest hops found are given, with each sort of end in turn. Rates are from harmonic transition-state theory with quantum modes and no thermal expansion, times Skodje and Truhlar's tunnelling factor for a parabolic barrier. A prefactor is one saddle's rate divided by exp(−barrier/kT), so it includes the zero-point energy, which the barrier leaves out. Every method's rate has r²SCAN's prefactor, in which any other mode within 15 cm⁻¹ of zero counts as 15. The modes are the whole cell's, at the lower cutoff. Structures and charges are r²SCAN's. In, Ga and Zn count as bonded to O within 2.65, 2.35 and 2.5 Å, and to H within 2.45, 2.2 and 2.25. A bond to O is broken or made if it passes that by 0.15 Å on both sides. Coordinates are in Å from the O, the vacant site, the H or the middle of two H.", "film's_making": "The film is modelled by 8 cubic, periodic and stoichiometric cells of 168 atoms, with no surface and no hydrogen of their own. A learned potential cooled each from a melt, at 10 K/ps from 1,900 to 700 K, at no pressure. r²SCAN relaxed the cells to zero pressure, though a cube keeps a shear stress of about 1 GPa, and aged them: it put a vacancy (neutral, and +2) or a proton at each O, or a hydride beside each metal atom, relaxed, undid that and relaxed again, and kept any form that was over 0.04 eV lower with no O–O or metal–metal bond. A wider search can still find lower ones. A sputtered or ALD film isn't made so, and its structure may differ.", "known_errors": "At 34 sites r²SCAN's search was repeated with twice the effort and another seed. Of their 50 lowest barriers, 37 stayed within 0.05 eV. The rest moved by a median of 24%, and three several-fold, mostly as the defect began in another form. At the full cutoff and with opposite finite differences, 12 hops' r²SCAN prefactors moved by 0.08 of a decade (root mean square; 20%), but the harmonic approximation itself wasn't tested. Converged again in cells eight times as large, in r²SCAN at the lower cutoff, 61 barriers moved by 0.10 eV (root mean square; 12% of their mean), and most where the defect rearranges the film widely. Nine more had saddles whose filled level lay over r²SCAN's conduction edge or within 0.3 eV of it, and at least four of those ionised. Even with their electrons kept at the defect, the nine fell by 25% on average (17% in HSE06 at those structures), and two by over 75%. At the same structures, 31 r²SCAN barriers differed in VASP by 0.05 eV (root mean square; 6%). Against the RPA at the same structures, 36 barriers of defects with H were on average 12% lower in r²SCAN, and 7 to 8% in HSE06 and DD-PBE0, while HISS's scattered by 12%. For 24 of bare vacancies, the root mean square difference was 5% in HSE06 and DD-PBE0, 10% in r²SCAN and 14% in HISS.", "lab_check": "We found no measured barrier or rate that is known to be this defect's, so these values are unchecked. Models of films' anneals and transistors' drift that were built on like calculations have missed their tests against measurements.", "cell": {"atoms": "In24 Ga24 Zn24 O96", "side_Å": 12.92, "film's_density_g/cm³": 5.84}, "site": "cell 3, site 110 (In2Zn), an O that was chosen at random, apart from its cell's others", "charges": [{"charge": "0", "start": {"vacant_O_site_in_the_perfect_film": {"its_metals_(and_how_many_O_each_has)": "Zn at 1.96 Å (4 O), In at 2.03 Å (5 O), In at 2.08 Å (5 O)", "Bader_charge_e": -1.25, "electron's_potential_energy_over_the_mean_at_O_eV": 0.21}, "hydrogen_is": "two H on metals", "hydrogen": [{"nearest_O_Å": 2.647, "its_metals": "In at 1.89 Å (4 O), In at 1.98 Å (5 O)", "other_H_Å": 2.847, "Bader_charge_e": -0.44}, {"nearest_O_Å": 2.808, "its_metals": "In at 1.75 Å (4 O), In at 2.45 Å (4 O)", "other_H_Å": 2.847, "Bader_charge_e": -0.37}]}, "search": "31 relaxations at neighbouring places, 16 NEBs and 20 saddles", "hops": [{"hop": "H moves among the metals", "saddles_on_the_way": 1, "H_moves_Å": [1.74, 1.42], "film's_change": {"furthest_move": "O by 1.39 Å", "move_over_0.5_Å": "2 O", "bonds_broken": "4 In–O", "bonds_made": "1 In–O"}, "saddle": {"its_unstable_mode_moves_most": "H", "hydrogen": [{"nearest_O_Å": 2.346, "its_metals": "In at 1.76 Å (4 O)", "other_H_Å": 2.818, "Bader_charge_e": -0.38}, {"nearest_O_Å": 2.73, "its_metals": "In at 1.73 Å (4 O)", "other_H_Å": 2.818, "Bader_charge_e": -0.36}], "atoms_within_3.5_Å_of_the_moving_H_xyz": "H 0.00 0.00 0.00; In -1.51 0.51 0.73; O 1.76 1.22 0.96; In 1.07 -0.78 2.07; O -2.05 -1.51 -0.48; H -1.78 1.15 -1.86; O -0.95 -0.24 2.67; O 1.00 -2.55 0.80; In -0.30 -2.80 -0.84; O -0.84 2.49 1.55; In -1.76 -0.46 -2.50; O 1.65 -2.00 -1.70", "imaginary_wavenumber_cm⁻¹": 82}, "end": {"hydrogen_is": "two H on metals", "hydrogen": [{"nearest_O_Å": 2.65, "its_metals": "In at 1.76 Å (4 O), In at 2.35 Å (4 O)", "other_H_Å": 2.55, "Bader_charge_e": -0.39}, {"nearest_O_Å": 2.632, "its_metals": "In at 1.81 Å (4 O), In at 2.14 Å (4 O)", "other_H_Å": 2.55, "Bader_charge_e": -0.41}]}, "end_over_the_start_eV": {"r²SCAN": 0.17, "HSE06": 0.1, "DD-PBE0": 0.11, "HISS": 0.16, "HSE06, relaxed": 0.12}, "barrier_eV": {"r²SCAN": 0.36, "HSE06": 0.29, "DD-PBE0": 0.3, "HISS": 0.34, "HSE06, relaxed": 0.31}, "barrier's_range_across_methods": {"eV": 0.07, "percent_of_their_mean": 22}, "zero-point_change_eV": 0.0, "rates": {"100 °C": {"prefactor_THz": 1.6, "log10_of_the_rate_per_second": {"r²SCAN": 7.3, "HSE06": 8.2, "DD-PBE0": 8.1, "HISS": 7.5, "HSE06, relaxed": 8.0}, "range_in_decades": 1.0, "H's_rate_over_D's": 1.0}, "250 °C": {"prefactor_THz": 1.7, "log10_of_the_rate_per_second": {"r²SCAN": 8.7, "HSE06": 9.4, "DD-PBE0": 9.3, "HISS": 8.9, "HSE06, relaxed": 9.2}, "range_in_decades": 0.7, "H's_rate_over_D's": 1.0}, "400 °C": {"prefactor_THz": 1.8, "log10_of_the_rate_per_second": {"r²SCAN": 9.5, "HSE06": 10.0, "DD-PBE0": 10.0, "HISS": 9.7, "HSE06, relaxed": 9.9}, "range_in_decades": 0.5, "H's_rate_over_D's": 1.0}}}, {"hop": "from two H on metals to one H on metal and a hydroxyl", "saddles_on_the_way": 1, "H_moves_Å": [0.02, 2.38], "film's_change": {"furthest_move": "O by 0.51 Å", "move_over_0.5_Å": "1 O", "bonds_broken": "1 In–O and 1 Zn–O"}, "saddle": {"its_unstable_mode_moves_most": "H", "hydrogen": [{"nearest_O_Å": 2.663, "its_metals": "In at 1.90 Å (4 O), In at 1.97 Å (5 O)", "other_H_Å": 2.676, "Bader_charge_e": -0.44}, {"nearest_O_Å": 1.521, "its_metals": "In at 1.75 Å (3 O), In at 2.18 Å (4 O)", "other_H_Å": 2.676, "Bader_charge_e": -0.06}], "atoms_within_3.5_Å_of_the_moving_H_xyz": "H 0.00 0.00 0.00; O -0.18 -1.13 1.00; In 0.28 0.21 -1.72; In 0.30 0.96 1.94; H 2.11 0.52 1.57; O 0.86 -1.86 -1.74; Ga -1.84 -1.90 0.51; In 1.44 -2.39 0.19; O -1.63 1.58 1.80; O -2.90 -0.56 -0.20; O -1.42 -0.40 -2.85", "imaginary_wavenumber_cm⁻¹": 883}, "end": {"hydrogen_is": "one H on metal and a hydroxyl", "hydrogen": [{"nearest_O_Å": 2.633, "its_metals": "In at 1.86 Å (3 O), In at 1.99 Å (5 O)", "other_H_Å": 2.981, "Bader_charge_e": -0.42}, {"nearest_O_Å": 0.979, "next_O_Å": 2.63, "between_those_O_Å": 2.94, "nearest_O's_metals": "Ga at 1.94 Å (4 O), In at 2.29 Å (6 O)", "other_H_Å": 2.981, "Bader_charge_e": 0.48}], "trapped_electrons": {"of_the_highest_filled_level": "In with 3 O has 36% (and gains 0.99 e)"}}, "end_over_the_start_eV": {"r²SCAN": 0.38, "HSE06": 0.26, "DD-PBE0": 0.28, "HISS": 0.34}, "barrier_eV": {"r²SCAN": 1.26, "HSE06": 1.23, "DD-PBE0": 1.27, "HISS": 1.35, "HSE06, relaxed": 1.25}, "barrier's_range_across_methods": {"eV": 0.12, "percent_of_their_mean": 9}, "zero-point_change_eV": -0.01, "rates": {"100 °C": {"prefactor_THz": 41.0, "log10_of_the_rate_per_second": {"r²SCAN": -3.4, "HSE06": -3.0, "DD-PBE0": -3.5, "HISS": -4.6, "HSE06, relaxed": -3.2}, "range_in_decades": 1.6, "H's_rate_over_D's": 1.9}, "250 °C": {"prefactor_THz": 31.0, "log10_of_the_rate_per_second": {"r²SCAN": 1.4, "HSE06": 1.6, "DD-PBE0": 1.3, "HISS": 0.5, "HSE06, relaxed": 1.5}, "range_in_decades": 1.2, "H's_rate_over_D's": 1.6}, "400 °C": {"prefactor_THz": 28.0, "log10_of_the_rate_per_second": {"r²SCAN": 4.0, "HSE06": 4.2, "DD-PBE0": 4.0, "HISS": 3.3, "HSE06, relaxed": 4.1}, "range_in_decades": 0.9, "H's_rate_over_D's": 1.5}}, "notes": ["At the end, relaxing in HSE06 led to another structure, with a move of 1.0 Å, so that has no value."]}, {"hop": "from two H on metals to H₂", "saddles_on_the_way": 1, "H_moves_Å": [3.33, 3.4], "film's_change": {"furthest_move": "O by 0.78 Å", "move_over_0.5_Å": "2 O, 1 Zn and 1 In", "bonds_broken": "1 In–O, 1 Ga–O and 2 Zn–O", "bonds_made": "1 Ga–O and 1 Zn–O"}, "saddle": {"its_unstable_mode_moves_most": "H", "hydrogen": [{"nearest_O_Å": 2.767, "its_metals": "In at 2.08 Å (4 O), In at 2.39 Å (5 O)", "other_H_Å": 1.071, "Bader_charge_e": -0.31}, {"nearest_O_Å": 2.595, "its_metals": "In at 2.05 Å (4 O), In at 2.28 Å (4 O)", "other_H_Å": 1.071, "Bader_charge_e": -0.08}], "atoms_within_3.5_Å_of_the_moving_H_xyz": "H 0.00 0.00 0.00; H 0.43 -0.15 0.97; In -1.12 -0.56 -1.62; In -1.48 0.11 1.73; O -1.79 -1.77 0.63; O 1.74 -2.24 -0.85; Zn 0.87 2.60 -1.57; In -0.17 -3.18 0.03; O -0.68 2.07 2.34; O -0.73 -2.62 -1.90; In 1.18 -1.24 2.96; O 2.43 1.92 1.50", "imaginary_wavenumber_cm⁻¹": 1030}, "end": {"hydrogen_is": "H₂", "hydrogen": [{"nearest_O_Å": 2.319, "other_H_Å": 0.748, "Bader_charge_e": 0.01}, {"nearest_O_Å": 2.311, "other_H_Å": 0.748, "Bader_charge_e": -0.03}], "trapped_electrons": {"of_the_highest_filled_level": "In with 4 O has 22% (and gains 0.64 e), In with 4 O has 17% (and gains 0.48 e)", "closest_of_those_metals": "In–In at 2.79 Å, against 3.21 in the perfect film"}}, "end_over_the_start_eV": {"r²SCAN": -0.1, "HSE06": -0.15, "DD-PBE0": -0.11, "HISS": -0.01}, "barrier_eV": {"r²SCAN": 1.27, "HSE06": 1.34, "DD-PBE0": 1.41, "HISS": 1.6, "HSE06, relaxed": 1.33}, "barrier's_range_across_methods": {"eV": 0.33, "percent_of_their_mean": 24}, "zero-point_change_eV": -0.11, "rates": {"100 °C": {"prefactor_THz": 2300.0, "log10_of_the_rate_per_second": {"r²SCAN": -1.8, "HSE06": -2.7, "DD-PBE0": -3.7, "HISS": -6.3, "HSE06, relaxed": -2.6}, "range_in_decades": 4.5, "H's_rate_over_D's": 3.3}, "250 °C": {"prefactor_THz": 860.0, "log10_of_the_rate_per_second": {"r²SCAN": 2.7, "HSE06": 2.1, "DD-PBE0": 1.4, "HISS": -0.5, "HSE06, relaxed": 2.1}, "range_in_decades": 3.2, "H's_rate_over_D's": 2.2}, "400 °C": {"prefactor_THz": 560.0, "log10_of_the_rate_per_second": {"r²SCAN": 5.2, "HSE06": 4.8, "DD-PBE0": 4.2, "HISS": 2.8, "HSE06, relaxed": 4.8}, "range_in_decades": 2.5, "H's_rate_over_D's": 1.8}}, "notes": ["At the end, relaxing in HSE06 led to another structure, with a move of 1.3 Å, so that has no value."]}]}], "note_on_the_runs": "A run of rough relaxations has up to four, with the time of all and the steps of the longest.", "run_times": ["rough r²SCAN relaxations of a search, in our DFT code, 8 runs (169 atoms): 264 to 507 s each on 8 vCPUs (AMD EPYC).", "rough r²SCAN bands, with their saddles and descents, in our DFT code, 16 runs (169 atoms): 119 to 2,474 s each on 8 vCPUs (AMD EPYC).", "r²SCAN saddle search and single point, in our DFT code, 3 runs (169 atoms): 316 to 341 s each on 8 vCPUs (AMD EPYC).", "single points in HSE06, DD-PBE0, HISS, with the search for lower states, in our DFT code, 6 runs (169 atoms): 37 to 64 s each on one H200.", "HSE06 saddle search and single point, in our DFT code, 3 runs (169 atoms): 28 to 36 s each on one H200.", "r²SCAN relaxation and single point, in our DFT code, 3 runs (169 atoms): 233 to 253 s each on 8 vCPUs (AMD EPYC).", "HSE06 relaxation and single point, in our DFT code, 3 runs (169 atoms): 20 to 64 s each on one H200.", "the whole cell's rough r²SCAN force constants, by finite differences, in our DFT code, 4 runs (169 atoms): 166 to 436 s each on one H200."]}